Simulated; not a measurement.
{"title": "Diffusion of Nb through orthorhombic MoN, as an interstitial", "series": ["Guests in orthorhombic MoN, between the sites", "Nb in conducting nitrides, between the sites"], "method": "Plane-wave PAW DFT in our DFT code, in a neutral periodic cell of the ideal crystal, of fixed size, at 0 K, with no zero-point energy or spin–orbit coupling. The learned potential PET-OMat-S 1.0 proposed starting structures, and gives none of the values. r²SCAN relaxed them with quicker settings: a 2×2×2 k-mesh, a smearing of 0.2 eV, coarser grids, larger cores for a host's late metals, and plane waves that fade out around 390 eV. r²SCAN's energies are single points at those structures, on a 7×7×6 mesh (interpolated from a coarser one) with that cutoff at 510 eV and a search for lower electronic and magnetic states, and are extrapolated from a smearing of 0.1 eV to none. PBEsol, RPBE and optB86b-vdW gave single points on the coarse mesh, with spin only where r²SCAN has moments and with those structures stretched to each one's own lattice, and take r²SCAN's correction for the mesh.", "search": "The potential found 25 forms and tried 121 paths between them. r²SCAN then made 34 relaxations, screened the saddles that could matter by single points, and made 44 climbing-image elastic bands, from bent starts. No saddle's vibrations were calculated. The search lets the guest push out a host atom that stays near, but adds no other defect to the ideal crystal. This is diffusion through the perfect lattice, while in a real film grain boundaries are often much faster.", "definitions": "The migration barrier is the highest saddle of the lowest path found on which the guest can travel without end, over the defect's lowest form. The highest saddle over the guest's own element is the solution energy plus the barrier. The guest comes from body-centred cubic Nb. A relaxation volume is by how much the defect would swell the crystal at a fixed shape (which the bulk modulus also assumes), and directions are on the conventional cell's three axes.", "known_errors": "Interstitials' barriers in compounds haven't been checked against measurements. In tests, a final mesh 1.6 times as dense moved 9 barriers by 0.01 eV on average (0.4% of their size, and 0.03 eV at most), and 21 vacancies' formation energies by 0.03 eV on average (1.4% of their size, and 0.13 eV at most). Cells of twice the size moved 14 barriers by 0.09 eV on average (3.0% of their size, and 0.39 eV at most), and 12 vacancies' formation energies by 0.07 eV on average (2.3% of their size, and 0.29 eV at most). VASP in our DFT code's place moved 7 barriers by 0.01 eV on average (0.3% of their size, and 0.02 eV at most), and 4 vacancies' formation energies by 0.01 eV on average (0.3% of their size, and 0.02 eV at most). The search can miss a lower path or form. Of 53 routes that a test searched again, twice as hard and with other potentials, 4 ended with a saddle or a resting form over 0.1 eV lower, and 2 with one that much higher, by up to 23% of the barrier. ", "doubts": ["Some of these results are doubtful; see the notes after them."], "host": {"name": "orthorhombic MoN", "structure": "MnP type, a distortion of the NiAs stacking, as a model of the hexagonal δ phase, which is unstable at 0 K in r²SCAN", "space_group": "Pnma (62)", "r²SCAN lattice constants, Å": [5.619, 2.854, 5.016], "r²SCAN bulk modulus, GPa": 355, "supercell": "96 sites, at least 10.24 Å from their images", "formation energy, eV per atom": {"r²SCAN": -0.51, "PBEsol": -0.61, "RPBE": -0.22, "optB86b-vdW": -0.59}, "r²SCAN mean Bader charges, e": {"Mo": 1.48, "N": -1.48}, "r²SCAN chemical potentials, in eV from the pure elements'": {"Mo-rich": {"Mo": 0.0, "N": -1.03}, "N-rich": {"Mo": -1.03, "N": 0.0}}}, "values": {"migration barrier, eV": {"r²SCAN": 2.56, "PBEsol": 2.69, "RPBE": 2.5, "optB86b-vdW": 2.58}, "solution energy, eV": {"r²SCAN": 6.92, "PBEsol": 7.13, "RPBE": 6.45, "optB86b-vdW": 6.86}, "highest saddle over the guest's own element, eV": {"r²SCAN": 9.48, "PBEsol": 9.82, "RPBE": 8.95, "optB86b-vdW": 9.45}, "directions": "That barrier is for travel along [0 1 0] or any equivalent.", "migration barrier in all three dimensions, eV": {"r²SCAN": 2.61, "PBEsol": 2.79, "RPBE": 2.58, "optB86b-vdW": 2.67}, "with the guest never resting on a host atom's site": {"lowest such form over the lowest of all, eV": {"r²SCAN": 1.67, "PBEsol": 1.65, "RPBE": 1.6, "optB86b-vdW": 1.62}, "migration barrier from that form, eV": {"r²SCAN": 1.87, "PBEsol": 1.89, "RPBE": 1.79, "optB86b-vdW": 1.85}}, "agreement": "r²SCAN, PBEsol, RPBE and optB86b-vdW put the migration barrier from 2.50 to 2.69 eV, a spread of 7% of r²SCAN's value."}, "rates": {"about": "Each is log₁₀ of a rate in s⁻¹, as ν exp(−E/kT) with that functional's energy. ν is 4.6 THz, the frequency in a sine-shaped well of the limiting hop's r²SCAN height, length and mass. That leaves out the entropy and the number of equivalent hops, which can add two or more decades, and an error of 0.1 eV is 0.75 decades at 400 °C.", "one interstitial's passages over the highest saddle": {"100 °C": {"r²SCAN": -21.9, "PBEsol": -23.6, "RPBE": -21.1, "optB86b-vdW": -22.2}, "400 °C": {"r²SCAN": -6.5, "PBEsol": -7.5, "RPBE": -6.1, "optB86b-vdW": -6.7}, "800 °C": {"r²SCAN": 0.6, "PBEsol": 0.0, "RPBE": 0.9, "optB86b-vdW": 0.5}}}, "the lowest form, in r²SCAN": {"form": "The guest is on a site of Mo, 0.04 Å from its centre. An atom of Mo (2.7 Å from the guest) lies off the sites, 1.9 Å from an atom of N.", "guest's nearest atoms' distances, Å": {"N": [2.15, 2.15, 2.16, 2.19, 2.27, 2.31], "Mo": [2.68, 2.79]}, "guest's Bader charge, e": 1.8, "guest's Bader volume, Å³": 10.4, "guest's moment, μB": 0.0, "relaxation volume, Å³": 24.9, "atoms around the guest (x y z from it, Å)": "N -1.28 -1.43 0.96; N -1.46 -0.03 -1.58; N -1.33 1.41 0.95; N 1.51 -1.52 -0.43; N 1.54 1.54 -0.65; N 1.38 0.02 1.85; Mo 1.90 -0.18 -1.89; Mo -2.78 -0.06 0.21; Mo -0.03 1.57 -2.38; Mo 0.01 2.85 0.03; Mo 2.91 0.03 0.45; Mo 0.01 -2.94 0.04; Mo -0.05 -1.64 -2.48; Mo 0.00 1.38 2.73; Mo 0.00 -1.38 2.76"}, "the highest saddle, in r²SCAN": {"on a hop in which": "an atom of Mo moves 1.76 Å and an atom of Mo moves 1.57 Å", "guest's nearest atoms' distances, Å": {"N": [2.12, 2.16, 2.19, 2.2, 2.27, 2.32], "Mo": [2.7, 2.72, 2.75]}, "guest's Bader charge, e": 1.79, "guest's Bader volume, Å³": 10.4, "guest's moment, μB": 0.0, "relaxation volume, Å³": 26.6, "atoms around the guest (x y z from it, Å)": "N -1.38 1.32 0.94; N 1.48 1.37 -0.78; N 1.30 -0.07 1.76; N -1.58 -0.04 -1.53; N -1.34 -1.53 1.01; N 1.63 -1.54 -0.60; Mo -0.27 -2.29 -1.40; Mo -0.05 1.46 -2.29; Mo -0.04 2.75 -0.02; Mo 2.79 -0.02 0.25; Mo -2.85 -0.16 0.24; Mo -0.06 1.25 2.73; Mo -0.03 -1.47 2.74; Mo -0.18 -0.95 -3.04; Mo 0.09 -3.21 0.58"}, "path": {"about": "Energies here are r²SCAN's with the quicker settings, over form A, which is the lowest with the final ones. These hops can be repeated without end, and each round advances the guest by 2.85 Å along [0 1 0] on average.", "forms": {"A": {"energy, eV": 0.0, "form": "The guest is on a site of Mo, 0.04 Å from its centre. An atom of Mo (2.7 Å from the guest) lies off the sites, 1.9 Å from an atom of N."}, "B": {"energy, eV": 0.27, "form": "The guest is on a site of Mo, 0.18 Å from its centre. An atom of Mo (4.4 Å from the guest) lies off the sites, 1.92 Å from an atom of N."}, "C": {"energy, eV": 0.14, "form": "The guest is on a site of Mo, 0.08 Å from its centre. An atom of Mo (3.0 Å from the guest) lies off the sites, 1.91 Å from an atom of N."}, "D": {"energy, eV": 0.73, "form": "The guest is on a site of Mo, 0.37 Å from its centre. An atom of Mo (2.5 Å from the guest) lies off the sites, 1.88 Å from an atom of N."}, "E": {"energy, eV": 0.26, "form": "The guest is on a site of Mo, 0.16 Å from its centre. An atom of Mo (2.7 Å from the guest) lies off the sites, 1.92 Å from an atom of N."}, "F": {"energy, eV": 1.67, "form": "The guest lies off the sites, 1.53 Å from the nearest. Empty or shared site: Mo (1.6 Å from the guest). An atom of Mo (2.4 Å from the guest) lies off the sites, 1.95 Å from an atom of N."}}, "hops": [{"from": "A", "to": "B", "in which": "an atom of Mo moves 2.03 Å and an atom of Mo moves 1.69 Å", "top, eV": 1.05}, {"from": "B", "to": "C", "in which": "an atom of Mo moves 1.8 Å and an atom of Mo moves 1.69 Å", "top, eV": 2.52}, {"from": "C", "to": "D", "in which": "an atom of Mo moves 1.76 Å and an atom of Mo moves 1.57 Å", "top, eV": 2.53}, {"from": "D", "to": "E", "in which": "an atom of Mo moves 1.07 Å", "top, eV": 0.85}, {"from": "E", "to": "F", "in which": "an atom of Mo moves 2.18 Å and the guest moves 1.85 Å", "top, eV": 1.98}, {"from": "F", "to": "E", "in which": "an atom of Mo moves 1.83 Å and the guest moves 1.46 Å", "top, eV": 1.98}, {"from": "E", "to": "D", "in which": "an atom of Mo moves 1.07 Å", "top, eV": 0.85}, {"from": "D", "to": "C", "in which": "an atom of Mo moves 1.76 Å and an atom of Mo moves 1.57 Å", "top, eV": 2.53}, {"from": "C", "to": "B", "in which": "an atom of Mo moves 1.8 Å and an atom of Mo moves 1.69 Å", "top, eV": 2.52}, {"from": "B", "to": "A", "in which": "an atom of Mo moves 2.03 Å and an atom of Mo moves 1.69 Å", "top, eV": 1.05}]}, "notes_on_the_results": {"doubts": ["With the quicker settings the perfect supercell distorts by itself, and gains 0.07 eV. Its defects may distort it differently, so their energies are uncertain by about that much."]}, "run_times": ["r²SCAN relaxation of the perfect supercell, in our DFT code (96 atoms): 48 s on 16 vCPUs (AMD EPYC).", "r²SCAN single points at the full cutoff, on the fine mesh with a search for lower electronic states, and on the coarse mesh, in our DFT code (96 atoms): 607 s on 16 vCPUs (AMD EPYC).", "single points in PBEsol, RPBE, optB86b-vdW, in our DFT code (96 atoms): 63 s on 8 vCPUs (AMD EPYC).", "relaxations of a reference crystal or molecule in each functional, in our DFT code, 8 runs (1 to 8 atoms): 6 to 66 s each on 8 vCPUs (AMD EPYC).", "a search for forms and paths with the learned potential PET-OMat-S 1.0, which only proposes structures (97 atoms): 3,394 s on 8 vCPUs (AMD EPYC).", "a stretch of the search for the lowest path, which is many r²SCAN relaxations and elastic bands, in our DFT code (97 atoms): 1,061 s on one H100.", "r²SCAN single points at the full cutoff, on the fine mesh with a search for lower electronic states, and on the coarse mesh, in our DFT code, 7 runs (97 atoms): 30 to 50 s each on one H100.", "single points in PBEsol, RPBE, optB86b-vdW, in our DFT code (97 atoms): 29 s on one H100."]}